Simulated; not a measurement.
{"reaction": "Rh(CH2CHCH2)(CO)2 + PH3 → Rh(PH2)(CO)2 + CH3CHCH2", "what": "Protolysis in the gas: the PH2 of PH3 takes the place of CH2CHCH2 on Rh, and that leaves with its H.", "abbreviations": {"CH2CHCH2": "allyl"}, "about": "One reaction of two uncharged molecules in the gas. The first is a precursor for atomic layer or chemical vapour deposition, a fragment of one or the product of its earlier exchanges, and the other a co-reactant, etchant, by-product or radical that it may meet. Such reactions run where doses overlap, and are only analogues of those on a surface. The reaction was listed by rule, so the same pair may react faster in another way, and its molecules may never have been made. Each is taken as a monomer, though some, such as BH3 and many of Al's, dimerise. Formulas show which atoms are joined, and no multiple bonds.", "method": {"program": "PySCF 2.15.1, in Gaussian basis sets with density fitting. Elements beyond Kr have scalar-relativistic core potentials, and lighter ones no relativity.", "search": "The learned potential OrbMol-v2 searched each molecule's shapes, conformers and spins. It sought the path from random guesses with the bonds half made, and by drawing the free molecules together, and followed each saddle down on both sides. Isomers of one complex are taken to interconvert freely.", "structures": "The lowest few forms of each molecule and the lowest path's saddles were relaxed in ωB97X-D3(BJ), in def2-TZVP with def2-SVP on C and H. So were that path's intermediates, and the reactants' complex and the deepest one where the potential binds them by over 34 kJ/mol, in one whole spin. That functional also gave the harmonic vibrations (by finite differences), the dipoles, the Mayer bond orders and the Hirshfeld charges, whose free atoms are spherical, spin-restricted Hartree–Fock ones.", "energies": "Single points on those structures in def2-TZVPD, with no counterpoise correction. ωB97M-V is the main method, and each molecule has the spin that is lowest in it. Open shells are unrestricted, and so is a singlet saddle, pair's complex or molecule with a partly filled d shell, where ωB97X-D3(BJ) finds that lower. Those states were tested for stability only in that functional, from which the others start. The d⁰ molecules of Cr, Ru and Os were tested too, unless a doubt says otherwise, but are taken as open shells only where all four functionals prefer that by 8 kJ/mol or more, since exact exchange favours it. Other singlet molecules are restricted and untested. r²SCAN has no exact exchange, and usually puts barriers too low. Spin–orbit coupling is left out, but for the levels of free O, OH and halogen atoms, which are from separate first-order PBE0 runs in our DFT code.", "CCSD(T)": "On restricted Hartree–Fock orbitals with a frozen core, in def2-TZVPP, plus MP2's change on going to def2-QZVPP. It isn't extrapolated to a complete basis. Transition metals' outer s and p shells, and the d shells of Ga to Br and In to I, are correlated in these valence bases with no counterpoise correction, which overbinds their saddles and complexes (by up to 26 kJ/mol, or 39%, in a few tests in MP2).", "thermal_terms": "Ideal gases at 1 bar, of rigid rotors with unscaled harmonic vibrations, each in one conformer. The entropy of modes under about 100 cm⁻¹ is damped by Grimme's formula. All the methods share these terms.", "rates": "Transition-state theory from the free reactants over each saddle, with Eckart's tunnelling. That is in series with their meeting, as hard spheres 5 Å across, and with the products' parting, by detailed balance with such a meeting (or for a single product, with its falling apart at kT/h). They're forward rates, in the limit of high pressure, with any complex in a steady state. An error of 10 kJ/mol changes one eightfold at 300 °C. The shared entropies' error can be tenfold too, and isn't in the spread."}, "known_errors": ["Against measurements on small molecules, ωB97M-V missed three of our five marks. Its reaction enthalpies are off by 7 kJ/mol on average (8%) in 27 cases with no transition metal, which passed, and by 20 (24%) in 14 with one, which missed. Its 16 rates of abstraction are off threefold on average, which passed. Its 12 other rates are off twentyfold, and their changes between like cases by 106%, which missed. The worst are its only two of transition metals: Ti(NMe2)4 with NH3 is ten million times too slow, for no known reason, and Fe(CO)4 with H2, which changes spin, 20,000 times too fast. Its 20 activation energies are off by 7 kJ/mol (42%), which missed. In that order CCSD(T), which lacks that Ti case, is off by 6%, 16%, elevenfold, eightfold and 21%. Four more cases have no calculated rate. Nearly all the rates are of silanes and germanes, and none is of Mo, W, Ru, Rh or Ir, nor of an exchange between centres, a silylation, an addition to an oxo or a transfer of O.", "In 47 random cases with a rate, most of them small, a separate search from other random starts gave one over ten times higher in 1 (2%), by 300,000 times, and over ten times lower in 2.", "DFT refines only the potential's lowest saddle for a stage, unless that fails. "], "molecules": {"Rh(CH2CHCH2)(CO)2": {"spin": "singlet", "reacting_bonds": ["Rh–C 2.17 Å, order 0.55; summed over that group's 3 donor atoms, 1.51"], "charges_e": ["Rh +0.16"], "dipole_D": 2.03, "symmetry_number": 1}, "PH3": {"spin": "singlet", "reacting_bonds": ["H–P 1.42 Å, order 0.98"], "dipole_D": 0.72, "symmetry_number": 3}, "Rh(PH2)(CO)2": {"spin": "singlet", "reacting_bonds": ["Rh–P 2.27 Å, order 0.99"], "charges_e": ["Rh +0.16"], "dipole_D": 1.12, "symmetry_number": 1}, "CH3CHCH2": {"spin": "singlet", "reacting_bonds": ["H–C 1.10 Å, order 0.96"], "dipole_D": 0.39, "symmetry_number": 1}}, "reaction_enthalpy_at_298_K_kJ_mol": {"ωB97M-V": 74.4, "PW6B95-D3(BJ)": 65.7, "PBE0-D3(BJ)": 64.2, "r²SCAN-D4": 67.3, "CCSD(T)": 76.7, "range": "12.5 kJ/mol, 18% of their mean size", "signs": "agree"}, "of_which_zero_point_kJ_mol": 5.0, "reaction_entropy_at_298_K_J_mol_K": 42.9, "ωB97M-V_reaction_free_energy_at_1_bar_kJ_mol": {"100 °C": 58.4, "200 °C": 54.0, "300 °C": 49.6, "400 °C": 45.3}, "paths": [{"whole_spin": "singlet", "tries": 128, "path": "The lowest found. A lower one may exist.", "stages": [{"saddle_between": "the reactants' complex and an intermediate that of the reacting bonds has only the old Rh–C and the new Rh–P, by descents on the potential, whose saddle is like this one", "imaginary_mode_cm-1": "281i", "enthalpy_over_the_free_reactants_at_298_K_kJ_mol": {"ωB97M-V": 44.8, "PW6B95-D3(BJ)": 51.4, "PBE0-D3(BJ)": 37.6, "r²SCAN-D4": 31.2, "CCSD(T)": 37.9, "range": "20.2 kJ/mol, 50% of their mean size", "signs": "agree"}, "of_which_zero_point_kJ_mol": 4.3, "entropy_at_298_K_J_mol_K": -155.4, "parting": ["Rh–C 2.15 Å, order 0.68; summed over that group's 3 donor atoms, 1.66", "H–P 1.79 Å, order 0.43"], "forming": ["Rh–P 2.42 Å, order 0.68", "H–C 2.63 Å, order 0.00"], "other_bonds_between_the_two": ["Rh–H 1.63 Å, order 0.54"], "charge_on_the_first_reactants_atoms_e": 0.14, "structure_Å": "Rh 0.00 0.00 0.00; C 1.48 -0.76 1.36; H 2.30 -0.03 1.39; H 1.17 -1.13 2.34; C 1.41 -1.65 0.24; H 0.91 -2.62 0.35; C 1.68 -1.17 -1.04; H 1.45 -1.79 -1.91; H 2.42 -0.38 -1.19; C -0.98 0.50 -1.57; O -1.53 0.82 -2.51; C -1.51 -0.89 0.94; O -2.38 -1.34 1.52; P 0.01 2.14 1.11; H 0.95 1.32 -0.18; H 1.36 2.48 1.43; H -0.06 3.14 0.11"}, {"imaginary_mode_cm-1": "817i", "enthalpy_over_the_free_reactants_at_298_K_kJ_mol": {"ωB97M-V": 82.7, "PW6B95-D3(BJ)": 91.1, "PBE0-D3(BJ)": 74.8, "r²SCAN-D4": 70.1, "CCSD(T)": 76.7, "range": "21.0 kJ/mol, 27% of their mean size", "signs": "agree"}, "of_which_zero_point_kJ_mol": 3.3, "entropy_at_298_K_J_mol_K": -149.8, "parting": ["Rh–C 2.13 Å, order 0.53; summed over that group's 3 donor atoms, 1.58", "H–P 2.71 Å, order 0.03"], "forming": ["Rh–P 2.40 Å, order 0.91", "H–C 1.61 Å, order 0.35"], "other_bonds_between_the_two": ["Rh–H 1.60 Å, order 0.58"], "charge_on_the_first_reactants_atoms_e": 0.21, "structure_Å": "Rh 0.00 0.00 0.00; C 1.88 -1.06 0.60; H 2.31 -0.86 1.58; H 1.89 -2.12 0.33; C 2.08 -0.09 -0.44; H 2.27 -0.42 -1.46; C 1.84 1.27 -0.13; H 1.91 2.02 -0.92; H 2.03 1.63 0.88; C -0.61 0.04 -1.87; O -1.01 0.06 -2.93; C -1.17 1.24 0.91; O -1.85 1.97 1.47; P -1.55 -1.82 0.24; H -1.78 -1.75 1.64; H 0.57 -0.57 1.39; H -0.62 -2.89 0.37"}], "lowest_complexes_found": [{"what": "the reactants' complex", "enthalpy_over_the_free_reactants_at_298_K_kJ_mol": {"ωB97M-V": -36.5, "PW6B95-D3(BJ)": -31.1, "PBE0-D3(BJ)": -46.7, "r²SCAN-D4": -48.8, "range": "17.7 kJ/mol, 43% of their mean size", "signs": "agree"}, "entropy_at_298_K_J_mol_K": -150.3, "parting": ["Rh–C 2.12 Å, order 0.50; summed over that group's 3 donor atoms, 1.85", "H–P 1.42 Å, order 0.95"], "forming": ["Rh–P 2.35 Å, order 0.68", "H–C 3.46 Å, order 0.00"], "charge_on_the_first_reactants_atoms_e": -0.09}, {"what": "the products' complex", "enthalpy_over_the_free_reactants_at_298_K_kJ_mol": {"ωB97M-V": -35.6, "PW6B95-D3(BJ)": -34.3, "PBE0-D3(BJ)": -44.7, "r²SCAN-D4": -44.1, "range": "10.4 kJ/mol, 26% of their mean size", "signs": "agree"}, "entropy_at_298_K_J_mol_K": -137.5, "parting": ["Rh–C 2.21 Å, order 0.59; summed over that group's 3 donor atoms, 1.16", "H–P 5.01 Å, order 0.00"], "forming": ["Rh–P 2.34 Å, order 0.91", "H–C 1.10 Å, order 0.96"], "charge_on_the_first_reactants_atoms_e": 0.14}, {"what": "an intermediate that of the reacting bonds has only the old Rh–C and the new Rh–P", "enthalpy_over_the_free_reactants_at_298_K_kJ_mol": {"ωB97M-V": 25.0, "PW6B95-D3(BJ)": 35.5, "PBE0-D3(BJ)": 23.1, "r²SCAN-D4": 15.4, "range": "20.1 kJ/mol, 81% of their mean size", "signs": "agree"}, "entropy_at_298_K_J_mol_K": -150.0, "parting": ["Rh–C 2.17 Å, order 0.62; summed over that group's 3 donor atoms, 1.55", "H–P 2.60 Å, order 0.07"], "forming": ["Rh–P 2.38 Å, order 0.90", "H–C 2.50 Å, order 0.04"], "other_bonds_between_the_two": ["Rh–H 1.56 Å, order 0.81"], "charge_on_the_first_reactants_atoms_e": 0.26}]}], "rates": {"°C": [100, 200, 300, 400], "log10_rate_constant_cm3_per_molecule_and_s": {"ωB97M-V": [-25.7, -23.2, -21.5, -20.3], "PW6B95-D3(BJ)": [-26.8, -24.1, -22.2, -20.9], "PBE0-D3(BJ)": [-24.6, -22.3, -20.7, -19.6], "r²SCAN-D4": [-24.0, -21.8, -20.3, -19.3], "CCSD(T)": [-24.9, -22.5, -21.0, -19.8], "range": [2.8, 2.3, 1.9, 1.6]}, "ωB97M-V_log10_chance_per_collision": [-16.3, -13.8, -12.2, -11.0], "ωB97M-V_limited_at_300_°C_by": "a saddle", "ωB97M-V_tunnelling_factor_at_the_highest_saddle": [1.5, 1.3, 1.2, 1.1]}, "run_times": ["search over shapes, conformers and spins, with the learned potential OrbMol-v2, 4 runs (4 to 13 atoms): 14 to 55 s each on 4 vCPUs (AMD EPYC, Intel Xeon).", "ωB97X-D3(BJ) relaxations and vibrations, and single points in four functionals, in PySCF (13 atoms): 844 s on 8 vCPUs (Intel Xeon).", "ωB97X-D3(BJ) relaxations and vibrations, and single points in four functionals, in PySCF, 2 runs (4 to 9 atoms): 21 to 117 s each on 4 vCPUs (AMD EPYC).", "ωB97X-D3(BJ) relaxations and vibrations, and single points in four functionals, in PySCF (8 atoms): 2,421 s on 16 vCPUs (AMD EPYC).", "search for a reaction's path, with the learned potential OrbMol-v2, 2 runs (17 atoms): 467 to 704 s each on 16 vCPUs (AMD EPYC).", "ωB97X-D3(BJ) saddle search and vibrations, and single points in four functionals, in PySCF, 2 runs (17 atoms): 1,247 to 2,248 s each on 8 vCPUs (AMD EPYC, Intel Xeon).", "ωB97X-D3(BJ) relaxation of a complex, its vibrations, and single points in four functionals, in PySCF, 3 runs (17 atoms): 1,406 to 2,312 s each on 8 vCPUs (AMD EPYC).", "CCSD(T) in a triple-zeta basis, and MP2 in that and a quadruple-zeta one, in PySCF, 2 runs (17 atoms): 6,565 to 9,761 s each on 32 vCPUs (AMD EPYC).", "CCSD(T) in a triple-zeta basis, and MP2 in that and a quadruple-zeta one, in PySCF (13 atoms): 2,794 s on 16 vCPUs (AMD EPYC).", "CCSD(T) in a triple-zeta basis, and MP2 in that and a quadruple-zeta one, in PySCF, 2 runs (4 to 9 atoms): 7 to 78 s each on 4 vCPUs (AMD EPYC, Intel Xeon).", "CCSD(T) in a triple-zeta basis, and MP2 in that and a quadruple-zeta one, in PySCF (8 atoms): 995 s on 8 vCPUs (AMD EPYC)."]}